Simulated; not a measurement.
{"property": "energy of slip along a plane", "host": "GaSb", "host_structure": "zinc-blende", "slip": "slip by 1/2[1 -1 0] on (1 1 1), in the shuffle set", "condition": "+3% of normal strain", "series": ["The slip by 1/2[1 -1 0] on (1 1 1), in the shuffle set in zinc-blende GaSb, by normal strain"], "definition": "It's the generalised stacking-fault energy: the excess over the perfect crystal, for each unit of area, as the crystal above a plane slips on that below. Its highest value is the unstable fault energy, and isn't a dislocation's Peierls barrier. On the straight path the atoms and the cell relax only along the normal. Its second half mirrors its first. On the free path they also relax sideways, at right angles to the vector. No atom relaxes along the vector, and the plane keeps its smallest cell, so a lower route may exist. The strain lies along the normal, with the plane's lattice held. Every functional's energy is at r²SCAN's constant normal stress, and counts the work done against that, which is most of the strain's effect, so their agreement on it says little.", "method": "r²SCAN, with plane waves and PAW, in a leaning periodic cell of 12 atoms with no vacuum, and one slip plane in its 22 Å. The learned potential PET-MAD mapped 165 shifts, up to 1.5 Å to either side of the straight path, in the unstrained neutral crystal. Its lowest route gave the free path's starts. The plane waves faded out smoothly about a cutoff of 360 eV, with Gaussian smearing of 0.05 eV, and energies are taken to zero width. It was relaxed on 6×6×1 (generalised) k-points, and its energy is on 11×11×1 (generalised). The DFT code's search for lower electronic states ran on each final structure, and included magnetic ones. HSE06, PBEsol and LDA repeated the highest points as single points on r²SCAN's structures, at 300, 300 and 300 eV. The structures were scaled by 0.997 for PBEsol and 0.986 for LDA, which brings the pure host to that functional's own volume. HSE06 took the coarser mesh, and its energies add r²SCAN's change from that to the finer one. There is no spin–orbit coupling, and no vibration or temperature. Neighbours are listed out to 3.24 Å, or to 1.22 times the nearest one's distance if that is more.", "known_errors": "The energy of slip hasn't been checked against measurements. Cells half as long again moved six curves' tops by 0.3% on average. A search on a wider grid, with about four times the points, found no lower unbroken path for any of 20 curves drawn at random. The effect of strain or of carriers hasn't been checked against measurements.", "doubts": ["Some of these results are doubtful; see the notes after them."], "geometry_r2SCAN": {"vector_in_the_printed_cells_ang": [2.168, -3.755, 0.0], "its_length_ang": 4.336, "gap_between_the_atomic_planes_ang": 2.71}, "straight_path": {"highest_energy_mJ_per_m2": {"r2SCAN": 1009, "HSE06": 1058, "PBEsol": 847, "LDA": 889}, "agreement": "The methods agree on the sign. They span 211, or 22% of their mean size.", "its_share_of_the_vector": 0.5, "steepest_slope_r2SCAN_GPa": 8.08, "curve_r2SCAN": {"share_of_the_vector": [0.062, 0.125, 0.188, 0.25, 0.312, 0.375, 0.438, 0.5], "energy_mJ_per_m2": [23.3, 92.7, 209, 370, 570, 785, 955, 1009], "restoring_stress_GPa": [1.71, 3.43, 5.13, 6.72, 7.86, 7.6, 4.57, 0.0], "expansion_along_the_normal_ang": [-0.02, -0.01, -0.01, 0.0, 0.01, 0.07, 0.18, 0.24], "gap_on_the_mesh_eV": [0.78, 0.69, 0.6, 0.48, 0.33, 0.0, 0.0, 0.0], "shortest_distance_across_the_plane_ang": ["Ga–Sb 2.72", "Ga–Sb 2.74", "Ga–Sb 2.77", "Ga–Sb 2.82", "Ga–Sb 2.91", "Ga–Sb 3.05", "Ga–Sb 3.26", "Ga–Sb 3.46"]}, "at_the_highest_point_r2SCAN": {"on_the_coarser_mesh_mJ_per_m2": 987, "nearest_inequivalent_atoms": [{"element": "Ga", "height_ang": -5.07, "neighbours_ang": "3 Sb at 2.675, 1 Sb at 2.739", "bader_charge_e": 0.35}, {"element": "Sb", "height_ang": -2.33, "neighbours_ang": "3 Ga at 2.689, 1 Ga at 2.739", "bader_charge_e": -0.31}, {"element": "Ga", "height_ang": -1.35, "neighbours_ang": "3 Sb at 2.689", "bader_charge_e": 0.38}, {"element": "Sb", "height_ang": 1.35, "neighbours_ang": "3 Ga at 2.710", "bader_charge_e": -0.4}, {"element": "Ga", "height_ang": 2.38, "neighbours_ang": "3 Sb at 2.710, 1 Sb at 2.738", "bader_charge_e": 0.34}, {"element": "Sb", "height_ang": 5.12, "neighbours_ang": "3 Ga at 2.676, 1 Ga at 2.738", "bader_charge_e": -0.36}], "cell_ang": [[4.336, 0.0, 0.0], [2.168, 3.755, 0.0], [-1.084, 1.878, 22.12]], "atoms_ang": ["Sb 2.168 3.755 1.249", "Ga 2.168 1.252 2.186", "Sb 2.168 1.252 4.908", "Ga 4.336 2.504 5.849", "Sb 4.336 2.504 8.588", "Ga 2.168 3.755 9.570", "Sb 3.252 1.878 12.261", "Ga 1.084 3.129 13.300", "Sb 1.084 3.129 16.038", "Ga 3.252 4.381 16.983", "Sb 3.252 4.381 19.706", "Ga 3.252 1.878 20.647"]}}, "free_path": {"highest_energy_mJ_per_m2": {"r2SCAN": 964, "HSE06": 1021, "PBEsol": 792, "LDA": 826}, "agreement": "The methods agree on the sign. They span 229, or 25% of their mean size.", "its_share_of_the_vector": 0.5, "curve_r2SCAN": {"share_of_the_vector": [0.062, 0.125, 0.188, 0.25, 0.312, 0.375, 0.438, 0.5, 0.562, 0.625, 0.688, 0.75, 0.812, 0.875, 0.938], "energy_mJ_per_m2": [23.2, 92.5, 208, 366, 560, 763, 917, 964, 917, 763, 560, 366, 208, 92.6, 23.2], "restoring_stress_GPa": [1.71, 3.42, 5.07, 6.57, 7.56, 6.94, 4.11, 0.0, -4.11, -6.94, -7.56, -6.57, -5.07, -3.42, -1.71], "expansion_along_the_normal_ang": [-0.01, -0.01, -0.01, -0.01, 0.0, 0.04, 0.09, 0.13, 0.09, 0.04, 0.0, -0.01, -0.01, -0.01, -0.01], "move_to_the_side_ang": [0.0, -0.02, -0.07, -0.13, -0.22, -0.37, -0.49, -0.59, -0.49, -0.37, -0.22, -0.13, -0.07, -0.02, 0.0], "gap_on_the_mesh_eV": [0.78, 0.69, 0.6, 0.5, 0.29, 0.0, 0.0, 0.0, 0.0, 0.0, 0.29, 0.5, 0.6, 0.69, 0.78], "shortest_distance_across_the_plane_ang": ["Ga–Sb 2.72", "Ga–Sb 2.74", "Ga–Sb 2.77", "Ga–Sb 2.82", "Ga–Sb 2.90", "Ga–Sb 3.03", "Ga–Sb 3.20", "Ga–Sb 3.37", "Ga–Sb 3.20", "Ga–Sb 3.03", "Ga–Sb 2.90", "Ga–Sb 2.82", "Ga–Sb 2.77", "Ga–Sb 2.74", "Ga–Sb 2.72"]}, "at_the_highest_point_r2SCAN": {"on_the_coarser_mesh_mJ_per_m2": 939, "nearest_inequivalent_atoms": [{"element": "Ga", "height_ang": -5.0, "neighbours_ang": "2 Sb at 2.674, 1 Sb at 2.687, 1 Sb at 2.729", "bader_charge_e": 0.35}, {"element": "Sb", "height_ang": -2.28, "neighbours_ang": "1 Ga at 2.664, 2 Ga at 2.713, 1 Ga at 2.729", "bader_charge_e": -0.31}, {"element": "Ga", "height_ang": -1.28, "neighbours_ang": "1 Sb at 2.664, 2 Sb at 2.713", "bader_charge_e": 0.37}, {"element": "Sb", "height_ang": 1.28, "neighbours_ang": "1 Ga at 2.695, 2 Ga at 2.729", "bader_charge_e": -0.4}, {"element": "Ga", "height_ang": 2.34, "neighbours_ang": "1 Sb at 2.695, 2 Sb at 2.729, 1 Sb at 2.734", "bader_charge_e": 0.35}, {"element": "Sb", "height_ang": 5.07, "neighbours_ang": "3 Ga at 2.675, 1 Ga at 2.734", "bader_charge_e": -0.36}], "cell_ang": [[4.336, 0.0, 0.0], [2.168, 3.755, 0.0], [-1.592, 1.584, 22.012]], "atoms_ang": ["Sb 2.312 3.838 1.297", "Ga 2.316 1.337 2.241", "Sb 2.325 1.343 4.958", "Ga 4.501 2.599 5.910", "Sb 4.310 2.489 8.630", "Ga 2.112 3.723 9.631", "Sb 2.915 1.683 12.191", "Ga 0.725 2.922 13.248", "Sb 0.718 2.918 15.981", "Ga 2.888 4.171 16.924", "Sb 2.896 4.175 19.647", "Ga 2.898 1.673 20.590"]}}, "perfect_crystal_r2SCAN": {"space_group": "F-43m (216)", "unstrained_cell_to_which_the_indices_refer": {"a_ang": 6.132, "b_ang": 6.132, "c_ang": 6.132, "alpha": 90.0, "beta": 90.0, "gamma": 90.0}, "bulk_modulus_at_fixed_shape_and_sites_GPa": 54, "unstrained_gap_eV": 0.42, "stress_xx_yy_zz_GPa_tension_positive": [0.7, 0.7, 3.0], "atoms": [{"element": "Sb", "neighbours_ang": "3 Ga at 2.673, 1 Ga at 2.710", "bader_charge_e": -0.38}, {"element": "Ga", "neighbours_ang": "3 Sb at 2.673, 1 Sb at 2.710", "bader_charge_e": 0.38}]}, "notes_on_the_results": {"doubts": ["In HSE06 the DFT code warned of gap_may_close. That is a numerical caution on a cell with little or no gap, and not a finding."]}, "run_times": ["r²SCAN relaxation of the perfect crystal, in the DFT code (2 atoms): 9 s on 8 vCPUs (AMD EPYC).", "a search of paths of slip on the learned potential PET-MAD (8 atoms): 23 s on 16 vCPUs (AMD EPYC).", "r²SCAN single points of the perfect crystal, in the DFT code (12 atoms): 29 s on 8 vCPUs (Intel Xeon).", "r²SCAN relaxations and single points along a slip, in the DFT code, 3 runs (12 atoms): 91 to 1,547 s each on 16 vCPUs (AMD EPYC 9755, Intel Xeon, Intel Xeon Platinum 8375C).", "HSE06 single points on r²SCAN's structures, in the DFT code (12 atoms): 476 s on 16 vCPUs (Intel Xeon).", "PBEsol search for the perfect crystal's volume, in the DFT code (2 atoms): 5 s on 8 vCPUs (AMD EPYC).", "PBEsol single points on r²SCAN's structures, in the DFT code (12 atoms): 43 s on 16 vCPUs (AMD EPYC).", "LDA search for the perfect crystal's volume, in the DFT code (2 atoms): 4 s on 8 vCPUs (AMD EPYC).", "LDA single points on r²SCAN's structures, in the DFT code (12 atoms): 115 s on 16 vCPUs (Intel Xeon)."]}